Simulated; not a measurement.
{"formula": "Na2Hf(BO3)2", "space_group": "R-3", "property": "orbital make-up of the electronic states", "method": {"name": "r²SCAN, with Löwdin's projections of the states", "program": "our DFT code", "known_error": "In our tests on 61 crystals, our DFT code and VASP agreed within 0.05 eV on a centre and 1 point on a share nine times in ten, but another choice of orbitals often changes a share by 10 to 60% of itself, and typically moves a centre by 0.1 eV, or by 0.3 for an early metal's d and 0.7 for a metal's p."}, "notes": ["Our DFT code projects the states on free atoms' orbitals, made orthogonal by Löwdin's method, and our own script averages over energy, so counts and shares are approximate.", "A shell's centre is the mean energy of the middle 80% of its filled states, over all its element's atoms, and its marks are the means around their 10% and 90% points. Its count includes its share of the bonds, so a formally empty shell has one too.", "What a shell has below the lowest energy that is counted, as in the 2s bands of N, O and F, is left out, so its count can be short.", "Energies are from the valence-band top, and states are counted down to −12 eV. A shell may have gaps between its marks, so its centre is a mean and needn't be a level. Weight in a distant band can pull a mark far out, and the centre too.", "The shares of the highest filled and the lowest empty state are means over any states that are degenerate with them. Those within 0.3 eV can differ, since a flatter band nearby can outweigh that state.", "The rest of the states lies in shells that aren't named, such as most elements' outer s, or in no orbital, as between the atoms. At the lowest empty state it is so large that the named shells are a poor description. Most metals' empty p shells aren't projected on, so their neighbours' counts and shares take in part of that weight.", "These states are calculated without spin–orbit coupling, which would split Hf 5d.", "The remaining notes are on the crystal's structure and ground state.", "The gap in r²SCAN is typically 20 to 30% too narrow, by our tests."], "values": {"filled_shells": {"Hf 5d": {"electrons_per_atom": 1.7, "centre_eV": -3.51, "lower_mark_eV": -6.0, "upper_mark_eV": -1.2}, "B 2p": {"electrons_per_atom": 1.0, "centre_eV": -4.22, "lower_mark_eV": -5.2, "upper_mark_eV": -2.6}, "O 2p": {"electrons_per_atom": 5.0, "centre_eV": -2.48, "lower_mark_eV": -5.5, "upper_mark_eV": -0.4}}, "shares_within_0.3_eV_of_the_valence_band_top_percent": {"O 2p": 96, "Hf 5d": 2, "the rest": 2}, "shares_within_0.3_eV_of_the_conduction_band_bottom_percent": {"Hf 5d": 49, "B 2p": 8, "O 2p": 5, "the rest": 38}, "shares_of_the_highest_filled_state_percent": {"O 2p": 98, "the rest": 2}, "shares_of_the_lowest_empty_state_percent": {"Hf 5d": 36, "B 2p": 6, "O 2p": 3, "the rest": 54}}, "structure": {"cell": {"a": 5.061, "c": 16.519}, "sites": [["Na", "6c", 0, 0, 0.1983], ["Hf", "3a", 0, 0, 0], ["B", "6c", 0, 0, 0.409], ["O", "18f", 0.0318, 0.4398, 0.2568]], "relaxed_in": "r²SCAN", "starting_structure": "a guess, made by putting other elements into another crystal's structure, and relaxing or resizing it with learned potentials"}, "ground_state": {"method": "r²SCAN", "program": "our DFT code", "energy_above_hull_meV_per_atom": 0, "magnetic_order": "none"}, "run_times": {"this_property": ["Our DFT code, r²SCAN single point with density of states (11 atoms, 6×6×6 k-mesh, 13×13×13 k-mesh for the density of states): 31 s on 16 vCPUs (Intel Xeon)."]}}